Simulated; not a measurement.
{"material": "P31c Si₃N₄(10-10) on I-42m Zr₃GeO₈(101)", "family": "junctions of semiconductors and insulators", "design": {"substrate": "Zr3GeO8", "film": "Si3N4 P31c", "fit": 1}, "method": "One abrupt interface between two stoichiometric slabs in vacuum, at 0 K, with the film strained to the substrate. Indices are on the axes of each space group's standard setting. Each crystal was relaxed beforehand in r²SCAN+rVV10 in VASP. The learned potential PET-MAD ranked its faces and endings, and with D3 chose the arrangement, and but for magnetic metals and some other magnets set the film's thinning and inner displacements and each slab's far face, which DFT holds as they are. r²SCAN+rVV10 in our DFT code (PAW, 480 eV, dipole correction) relaxed up to 6 Å on each side of the interface, and the same atoms of each slab alone, for up to three pairs of endings. The values are those of the pair with the highest work of separation less the cost of its two cuts, which is the potential's less what the bare slabs gain in DFT. Band edges are those of the unstrained bulk crystals in HSE06, plus any spin–orbit shift from r²SCAN in VASP, lined up by the atoms' potentials in each slab's middle, and followed to the interface along any field there.", "check_against_measurements": {"summary": "The valence offsets were compared with published measurements on 103 pairs, whatever face was measured, and the conduction offsets on 40, many of them derived from measured gaps. They were 0.91 and 0.93 eV off (root mean square). Half of the valence offsets were within 0.38 eV, but 19 missed by over 1 eV, and the worst by 3.9 eV. Sorted afterwards, those with a face that is said to be made neutral by a partly filled plane, or with a warning of a field, did no better than predicting no change, and those with a gap of over 6 eV were about 1.2 eV off. The work and the dipole are unchecked. About a fifth of the library was added after this comparison: most of its magnets, ordered alloys and semimetals, every crystal of over 24 atoms, and those with Pr, Nd or a noble gas.", "properties": {"valence offset": {"bar": "missed, with a mean error in a change of 0.92 eV, against a bar of 0.35 and 1.76 for predicting no change", "least_change_taken_as_resolved": "0.95 eV"}, "conduction offset": {"bar": "missed, with a mean error in a change of 0.70 eV, against a bar of 0.35 and 1.42 for predicting no change", "least_change_taken_as_resolved": "0.95 eV"}}}, "known_limit": "Our DFT code often warns that a k-mesh, which is shifted off Γ, lacks the crystal's symmetry. For 107 bulk crystals with that warning, the HSE06 gaps were within 0.1 eV of VASP's. Its effect on the slabs is untested.", "warnings": ["Only those faces of Si₃N₄ that have small cells were tried, so it may have one of lower energy.", "Nothing tests how far the two crystals would react in time, or whether this interface could be grown. Other faces, endings or oxygen contents can give very different values."], "caution": "Some of these results are doubtful; see the notes after them.", "substrate": {"formula": "Zr3GeO8", "space_group": "I-42m", "lattice_lengths_A": [5.009, 5.009, 10.454], "face": "(101)", "cells_in_the_ending": 1, "outer_planes_before_relaxing": "ZrO, O₂ at 0.8 Å, Ge at 1.4 Å, O₂ at 2.0 Å", "on_the_relaxed_bare_face": "each element's outermost atom lies at a depth of 0.0 Å for O, 0.6 Å for Zr and 1.2 Å for Ge", "hse06_gap_eV": 5.72, "r2scan_rvv10_gap_without_spin_orbit_coupling_eV": 4.58, "spin_orbit_coupling_included": true, "bare_ionisation_energy_eV": 7.28, "bare_electron_affinity_eV": 1.57}, "film": {"formula": "Si3N4", "space_group": "P31c", "lattice_lengths_A": [7.744, 7.744, 5.614], "face": "(10-10)", "cells_in_the_ending": 1, "outer_planes_before_relaxing": "Si, SiN at 0.7 Å, N₄ at 1.2 Å, Si at 1.7 Å (the cut goes through a plane of Si₂, and leaves it partly filled, with Si)", "on_the_relaxed_bare_face": "each element's outermost atom lies at a depth of 0.0 Å for Si and 0.1 Å for N", "note": "The lattice lengths are the unstrained crystal's, and the bare levels the strained film's.", "hse06_gap_eV": 6.14, "r2scan_rvv10_gap_without_spin_orbit_coupling_eV": 5.31, "spin_orbit_coupling_included": false, "bare_ionisation_energy_eV": 6.72, "bare_electron_affinity_eV": 0.58}, "fit": "2 cells of Si₃N₄(10-10) on 3 of Zr₃GeO₈(101), with [1-213] along [1-3-1], in 87.1 Å² and 312 atoms; the film is strained by +3.2% and −3.0% in the plane and +0.1% along its normal", "values": {"valence_offset_eV": 1.29, "conduction_offset_eV": 1.72, "work_of_separation_J_per_m2": 2.57, "shortest_distance_across_A": 1.58, "interface_dipole_eV": 0.73, "alignment": "staggered (type II), with the lower conduction edge in Zr₃GeO₈ and the higher valence edge in Si₃N₄"}, "standard_errors": {"work_of_separation_J_per_m2": 0.05, "valence_offset_eV": 0.3, "conduction_offset_eV": 0.3, "interface_dipole_eV": 0.08, "shortest_distance_across_A": 0.04}, "definitions": {"valence_offset_eV": "The film's valence edge less the substrate's.", "conduction_offset_eV": "The film's conduction edge less the substrate's.", "work_of_separation_J_per_m2": "The energy to part the interface into two relaxed slabs, with the film still strained.", "shortest_distance_across_A": "The shortest distance between an atom of the substrate and one of the film.", "interface_dipole_eV": "How far joining raises the film's levels against the substrate's, from where a common vacuum level puts them.", "standard_errors": "Rough allowances for tied endings, a field in a slab, charge in r²SCAN's bands or a semimetal's gap on the k-mesh. They aren't statistical, and leave out the method's own error."}, "search": ["the learned potential PET-MAD, with D3's dispersion, relaxed 120 placings of 6 pairs of endings, and has a work of separation of 2.70 J/m² for this one", "Zr₃GeO₈ ends, before relaxing and in one cell of its face, in ZrO, O₂ at 0.8 Å, Ge at 1.4 Å, O₂ at 2.0 Å", "Si₃N₄ ends, before relaxing and in one cell of its face, in Si, SiN at 0.7 Å, N₄ at 1.2 Å, Si at 1.7 Å (the cut goes through a plane of Si₂, and leaves it partly filled, with Si)"], "other_endings": ["in the same DFT with Zr₃GeO₈ ending in O, ZrO at 0.6 Å, ZrO at 1.5 Å, O at 1.8 Å (the cut goes through a plane of O₂, and leaves it partly filled, with O), which ranks 0.07 J/m² behind: valence offset +1.89 eV, conduction offset +2.32 eV, dipole +0.89 eV and work of separation 2.68 J/m², with a bare ionisation energy of 7.72 eV for Zr₃GeO₈ and Si–O nearest across (its joined cell's furthest atom, of Si, moved 1.69 Å; less sure, for states deep in a bare slab's gap and a rearranged joined cell)", "in the same DFT with Zr₃GeO₈ ending in ZrO, O at 0.3 Å, ZrO at 1.2 Å, O₂ at 1.8 Å, which ranks 0.21 J/m² behind: valence offset +1.88 eV, conduction offset +2.31 eV, dipole +1.16 eV and work of separation 2.37 J/m², with a bare ionisation energy of 7.44 eV for Zr₃GeO₈ and Si–O nearest across (its joined cell's furthest atom, of Si, moved 1.28 Å; less sure, for states deep in a bare slab's gap, a rearranged joined cell and the start of a reaction or of mixing)", "another pair of endings ties with the first, in this ranking or in the potential's alone, so its values could have come first"], "bonding": "shortest distance across 1.58 Å (Si–O, the film's atom first); contacts within 1.17 times their covalent radii and 0.7 Å of both atoms' shortest: Si–O 3.4 per nm² at 1.58–1.65 Å, N–Zr 5.7 per nm² at 2.07–2.45 Å", "structure": {"cell_A": [[7.513, 5.796, 0.0], [-7.513, 5.796, 0.0], [0.0, 0.0, 51.2]], "symbols": "O Zr O O Zr O O Ge O O Zr O O Zr O O Zr O O Ge O O Zr O O Zr O O Zr O O Ge O O Zr O O Zr O O Zr O O Ge O O Zr O O Zr O O Zr O O Ge O O Zr O O Zr O O Zr O O Ge O O Zr O O Zr O O Zr O O Ge O O Zr O O Zr O O Zr O O Ge O O Zr O O Zr O O Zr O O Ge O O Zr O O Zr O O Zr O O Ge O O Zr O O Zr O O Zr O O Ge O O Zr O O Zr O O Zr O O Ge O O Zr O Si Si N N N N N Si Si Si Si N N N N N N Si Si Si Si N N N N N Si Si Si Si N N N N N Si Si Si Si N N N N N N Si Si Si Si N N N N N Si Si Si Si N N N N N Si Si Si Si N N N N N N Si Si Si Si N N N N N Si Si Si Si N N N N N Si Si Si Si N N N N N N Si Si Si Si N N N N N Si Si Si Si N N N N N Si Si Si Si N N N N N N Si Si Si Si N N N N N Si Si Si Si N N N N N Si Si Si Si N N N N N N Si Si Si Si N N N N N Si Si", "substrate_atoms": 144, "positions_from_the_learned_potential_A": [[-1.04, 7.32, 6.67], [2.79, 8.81, 7.34], [-4.06, 4.84, 7.01], [1.18, 10.21, 8.01], [-0.04, 6.25, 8.04], [1.57, 7.55, 8.5], [-1.07, 8.64, 8.96], [0.1, 9.93, 9.36], [-3.53, 5.36, 9.92], [-0.98, 6.18, 9.93], [2.49, 7.44, 10.44], [1.12, 9.4, 10.69], [-4.05, 3.16, 11.47], [-4.99, 5.1, 11.6], [0.98, 7.02, 11.75], [-1.44, 6.56, 12.47], [-0.0, 8.54, 12.71], [1.52, 9.82, 13.19], [-3.57, 4.87, 13.28], [2.5, 6.18, 13.84], [1.44, 7.49, 14.4], [-0.99, 8.34, 14.5], [2.5, 9.62, 14.97], [-1.44, 5.8, 15.21], [-4.02, 5.34, 15.93], [-0.0, 7.26, 16.1], [0.99, 9.19, 16.27], [3.57, 8.73, 16.99], [-0.0, 10.7, 17.23], [-0.99, 6.19, 17.71], [1.44, 7.04, 17.8], [2.5, 8.35, 18.36], [1.49, 9.68, 18.95], [-3.44, 4.7, 19.04], [-0.01, 6.03, 19.45], [-1.44, 7.9, 19.7], [0.96, 7.57, 20.47], [0.06, 9.58, 20.62], [-6.57, 5.72, 20.83], [-4.04, 4.88, 21.41], [2.58, 6.94, 21.54], [-1.05, 8.53, 22.05], [1.29, 9.43, 22.38], [-4.92, 4.84, 22.97], [-0.9, 6.38, 23.27], [1.85, 7.09, 23.48], [0.18, 8.13, 23.58], [-4.23, 3.82, 24.2], [1.46, 1.52, 6.67], [-2.21, 8.81, 7.34], [5.96, 4.84, 7.01], [3.69, 4.41, 8.01], [-5.05, 6.25, 8.04], [-3.44, 7.55, 8.5], [1.43, 2.84, 8.96], [2.61, 4.14, 9.36], [6.49, 5.36, 9.92], [-5.99, 6.18, 9.93], [-2.52, 7.44, 10.44], [3.62, 3.61, 10.69], [-1.54, 8.96, 11.47], [5.02, 5.1, 11.6], [-4.03, 7.02, 11.75], [-6.44, 6.56, 12.47], [2.5, 2.74, 12.71], [4.02, 4.03, 13.19], [-1.07, 10.67, 13.28], [-2.5, 6.18, 13.84], [-3.57, 7.49, 14.4], [1.52, 2.54, 14.5], [-2.5, 9.62, 14.97], [-6.44, 5.8, 15.21], [5.99, 5.34, 15.93], [-5.01, 7.26, 16.1], [3.49, 3.39, 16.27], [-1.44, 8.73, 16.99], [2.5, 4.91, 17.23], [-5.99, 6.19, 17.71], [-3.57, 7.04, 17.8], [-2.5, 8.35, 18.36], [3.93, 3.83, 18.92], [-0.99, 10.5, 19.04], [-5.02, 5.99, 19.52], [1.16, 2.22, 19.67], [-4.01, 7.51, 20.53], [2.44, 3.57, 20.61], [3.64, 5.35, 20.89], [6.15, 5.22, 21.71], [-2.47, 7.11, 21.76], [1.63, 2.51, 22.37], [-3.37, 8.97, 22.87], [5.17, 4.64, 23.06], [-6.06, 6.1, 23.63], [-3.6, 6.4, 23.35], [-4.72, 7.76, 24.12], [-0.82, 10.09, 24.11], [3.97, 7.32, 6.67], [0.29, 3.01, 7.34], [0.95, 4.84, 7.01], [-1.32, 4.41, 8.01], [4.97, 6.25, 8.04], [-0.93, 1.76, 8.5], [-3.57, 2.84, 8.96], [-2.4, 4.14, 9.36], [1.48, 5.36, 9.92], [4.03, 6.18, 9.93], [-0.01, 1.65, 10.44], [-1.39, 3.61, 10.69], [0.96, 3.16, 11.47], [0.01, 5.1, 11.6], [-1.52, 1.23, 11.75], [3.57, 6.56, 12.47], [-2.5, 2.74, 12.71], [-0.99, 4.03, 13.19], [1.44, 4.87, 13.28], [-0.0, 0.39, 13.84], [-1.07, 1.69, 14.4], [4.02, 8.34, 14.5], [-0.0, 3.82, 14.97], [3.57, 5.8, 15.21], [0.99, 5.34, 15.93], [5.01, 7.26, 16.1], [-1.52, 3.39, 16.27], [1.07, 2.93, 16.99], [-2.5, 4.91, 17.23], [4.02, 6.19, 17.71], [-1.07, 1.24, 17.8], [-0.0, 2.55, 18.36], [-1.04, 3.86, 18.96], [1.55, 4.76, 19.03], [5.04, 5.99, 19.48], [3.56, 7.86, 19.72], [-1.45, 1.65, 20.46], [-2.53, 3.52, 20.67], [-1.42, 5.52, 20.94], [1.14, 5.15, 21.42], [-0.09, 1.36, 22.08], [4.06, 8.06, 22.23], [-0.98, 3.4, 22.13], [-0.2, 4.91, 22.53], [4.06, 5.68, 23.82], [-1.21, 1.41, 23.91], [3.73, 7.66, 24.38], [0.73, 4.51, 23.95], [0.17, 7.39, 44.53], [-1.31, 10.41, 43.98], [-0.08, 11.53, 44.43], [-0.67, 8.73, 44.09], [4.71, 5.07, 44.31], [1.79, 7.29, 44.04], [2.3, 4.32, 43.68], [1.39, 5.66, 43.44], [2.2, 2.8, 42.96], [-0.66, 8.63, 42.27], [3.91, 4.6, 42.93], [-3.77, 8.68, 42.25], [-1.35, 10.17, 42.13], [0.93, 5.75, 41.79], [0.95, 2.77, 41.77], [-1.44, 1.4, 41.8], [3.62, 5.85, 41.65], [-3.1, 7.39, 41.34], [6.83, 5.71, 41.27], [2.2, 5.69, 40.68], [1.27, 2.78, 40.11], [2.08, 7.12, 39.69], [2.13, 4.24, 39.72], [-2.86, 7.68, 39.61], [6.77, 5.77, 39.53], [-0.22, 8.68, 39.23], [-1.3, 7.34, 38.96], [-4.18, 7.34, 38.55], [-0.42, 10.24, 38.44], [2.46, 4.44, 38.03], [3.54, 5.78, 37.76], [3.01, 2.87, 37.45], [0.9, 4.78, 37.39], [-1.65, 1.34, 37.27], [-1.67, 10.02, 37.26], [5.0, 5.67, 36.83], [-1.57, 8.56, 36.29], [3.07, 2.77, 35.71], [0.68, 10.25, 35.7], [-0.06, 8.68, 35.45], [2.3, 4.24, 35.16], [4.68, 5.66, 35.14], [-2.83, 8.56, 35.14], [2.3, 7.14, 35.12], [7.45, 5.78, 34.83], [0.68, 7.36, 34.58], [3.07, 5.67, 34.57], [5.95, 5.66, 33.99], [-2.52, 8.57, 33.45], [-1.67, 1.32, 33.02], [-1.65, 10.03, 33.01], [0.9, 7.68, 32.9], [3.01, 5.77, 32.82], [3.54, 2.88, 32.52], [-5.06, 7.34, 32.25], [-0.42, 7.34, 31.84], [3.34, 4.44, 31.73], [-1.3, 10.23, 31.32], [7.29, 5.78, 31.05], [-0.78, 8.63, 30.71], [4.65, 4.73, 30.65], [2.13, 7.14, 30.57], [2.08, 4.22, 30.58], [1.26, 5.68, 30.13], [2.18, 2.78, 29.62], [-0.72, 8.56, 28.95], [4.41, 4.45, 28.93], [3.59, 2.91, 28.61], [-1.46, 10.05, 28.43], [-6.61, 5.71, 28.51], [0.91, 8.56, 28.45], [-1.55, 1.37, 28.54], [3.73, 5.78, 28.06], [-3.59, 7.41, 27.39], [6.79, 5.76, 28.01], [2.23, 5.75, 27.22], [1.31, 2.79, 26.92], [2.29, 7.21, 26.33], [1.87, 4.33, 26.33], [-2.89, 7.75, 25.85], [6.82, 5.87, 26.28], [-0.14, 8.49, 25.83], [-1.34, 7.32, 26.24], [-0.09, 10.27, 25.57], [0.17, 1.59, 44.53], [-1.31, 4.61, 43.98], [-0.08, 5.73, 44.43], [-0.67, 2.94, 44.09], [-2.81, 5.07, 44.31], [1.79, 1.49, 44.04], [-5.21, 4.32, 43.68], [-6.12, 5.66, 43.44], [2.2, 8.59, 42.96], [-0.66, 2.83, 42.27], [-3.6, 4.6, 42.93], [3.74, 8.68, 42.25], [-1.35, 4.38, 42.13], [-6.59, 5.75, 41.79], [0.95, 8.57, 41.77], [-1.44, 7.19, 41.8], [-3.89, 5.85, 41.65], [4.42, 7.39, 41.34], [-0.69, 5.71, 41.27], [-5.31, 5.69, 40.68], [1.27, 8.58, 40.11], [-5.43, 7.12, 39.69], [-5.38, 4.24, 39.72], [4.65, 7.68, 39.61], [-0.75, 5.77, 39.53], [-0.22, 2.88, 39.23], [-1.3, 1.54, 38.96], [3.34, 7.34, 38.55], [-0.42, 4.44, 38.44], [-5.06, 4.44, 38.03], [-3.98, 5.78, 37.76], [3.01, 8.67, 37.45], [0.9, 10.58, 37.39], [-1.65, 7.13, 37.27], [-1.67, 4.23, 37.26], [-2.52, 5.67, 36.83], [-1.57, 2.76, 36.29], [3.07, 8.57, 35.71], [0.68, 4.46, 35.7], [-0.06, 2.88, 35.45], [-5.21, 4.24, 35.16], [-2.83, 5.66, 35.14], [-2.83, 2.77, 35.14], [-5.21, 7.14, 35.12], [-0.06, 5.78, 34.83], [0.68, 1.56, 34.58], [-4.44, 5.67, 34.57], [-1.57, 5.66, 33.99], [-2.52, 2.77, 33.45], [-1.67, 7.12, 33.02], [-1.65, 4.23, 33.01], [0.9, 1.88, 32.9], [-4.5, 5.77, 32.82], [3.54, 8.68, 32.52], [2.46, 7.34, 32.25], [-0.42, 1.54, 31.84], [-4.18, 4.44, 31.73], [-1.3, 4.44, 31.32], [-0.22, 5.78, 31.05], [-0.76, 2.87, 30.79], [-2.87, 4.78, 30.66], [-5.37, 7.13, 30.57], [-5.44, 4.21, 30.57], [-6.26, 5.67, 30.15], [2.19, 8.56, 29.58], [-0.75, 2.77, 29.07], [-3.11, 4.49, 28.94], [3.65, 8.72, 28.66], [-1.46, 4.26, 28.51], [0.97, 5.72, 28.47], [0.87, 2.77, 28.56], [-1.46, 7.21, 28.08], [-3.88, 5.72, 27.97], [4.41, 7.39, 27.74], [-0.64, 5.64, 27.93], [-5.45, 5.66, 27.24], [1.36, 8.52, 26.78], [-5.26, 7.24, 26.52], [1.54, 10.16, 26.22], [4.86, 7.77, 26.13], [-0.64, 5.72, 26.18], [-0.05, 2.84, 25.9], [-1.13, 1.58, 25.52], [0.33, 4.48, 25.48]], "relaxed_positions_A": [[-1.04, 7.32, 6.67], [2.79, 8.81, 7.34], [-4.06, 4.84, 7.01], [1.18, 10.21, 8.01], [-0.04, 6.25, 8.04], [1.57, 7.55, 8.5], [-1.07, 8.64, 8.96], [0.1, 9.93, 9.36], [-3.53, 5.36, 9.92], [-0.98, 6.18, 9.93], [2.49, 7.44, 10.44], [1.12, 9.4, 10.69], [-4.05, 3.16, 11.47], [-4.99, 5.1, 11.6], [0.98, 7.02, 11.75], [-1.44, 6.56, 12.47], [0.0, 8.54, 12.71], [1.52, 9.82, 13.19], [-3.57, 4.87, 13.28], [2.5, 6.18, 13.84], [1.44, 7.49, 14.4], [-0.99, 8.34, 14.5], [2.5, 9.62, 14.97], [-1.44, 5.8, 15.21], [-4.02, 5.34, 15.93], [0.0, 7.26, 16.1], [0.99, 9.19, 16.27], [3.57, 8.73, 16.99], [0.0, 10.7, 17.23], [-0.99, 6.19, 17.71], [1.44, 7.04, 17.8], [2.5, 8.35, 18.36], [1.48, 9.68, 18.94], [-3.46, 4.7, 19.02], [-0.01, 6.03, 19.46], [-1.43, 7.9, 19.69], [0.97, 7.57, 20.48], [0.06, 9.59, 20.62], [-6.58, 5.73, 20.82], [-4.07, 4.89, 21.39], [2.58, 6.93, 21.55], [-1.05, 8.54, 22.04], [1.28, 9.46, 22.39], [-4.93, 4.85, 22.97], [-0.91, 6.4, 23.27], [1.83, 7.11, 23.47], [0.17, 8.14, 23.58], [-4.21, 3.83, 24.19], [1.46, 1.52, 6.67], [-2.21, 8.81, 7.34], [5.96, 4.84, 7.01], [3.69, 4.41, 8.01], [-5.05, 6.25, 8.04], [-3.44, 7.55, 8.5], [1.43, 2.84, 8.96], [2.61, 4.14, 9.36], [6.49, 5.36, 9.92], [-5.99, 6.18, 9.93], [-2.52, 7.44, 10.44], [3.62, 3.61, 10.69], [-1.54, 8.96, 11.47], [5.02, 5.1, 11.6], [-4.03, 7.02, 11.75], [-6.44, 6.56, 12.47], [2.5, 2.74, 12.71], [4.02, 4.03, 13.19], [-1.07, 10.67, 13.28], [-2.5, 6.18, 13.84], [-3.57, 7.49, 14.4], [1.52, 2.54, 14.5], [-2.5, 9.62, 14.97], [-6.44, 5.8, 15.21], [5.99, 5.34, 15.93], [-5.01, 7.26, 16.1], [3.49, 3.39, 16.27], [-1.44, 8.73, 16.99], [2.5, 4.91, 17.23], [-5.99, 6.19, 17.71], [-3.57, 7.04, 17.8], [-2.5, 8.35, 18.36], [3.92, 3.83, 18.91], [-0.99, 10.5, 19.02], [-5.01, 6.0, 19.54], [1.16, 2.23, 19.66], [-4.0, 7.52, 20.53], [2.43, 3.57, 20.61], [3.62, 5.35, 20.88], [6.13, 5.22, 21.68], [-2.46, 7.13, 21.76], [1.63, 2.52, 22.36], [-3.35, 8.96, 22.91], [5.17, 4.65, 23.05], [-6.05, 6.11, 23.64], [-3.6, 6.4, 23.33], [-4.68, 7.74, 24.18], [-0.85, 10.1, 24.1], [3.97, 7.32, 6.67], [0.29, 3.01, 7.34], [0.95, 4.84, 7.01], [-1.32, 4.41, 8.01], [4.97, 6.25, 8.04], [-0.93, 1.76, 8.5], [-3.57, 2.84, 8.96], [-2.4, 4.14, 9.36], [1.48, 5.36, 9.92], [4.03, 6.18, 9.93], [-0.01, 1.65, 10.44], [-1.39, 3.61, 10.69], [0.96, 3.16, 11.47], [0.01, 5.1, 11.6], [-1.52, 1.23, 11.75], [3.57, 6.56, 12.47], [-2.5, 2.74, 12.71], [-0.99, 4.03, 13.19], [1.44, 4.87, 13.28], [0.0, 0.39, 13.84], [-1.07, 1.69, 14.4], [4.02, 8.34, 14.5], [0.0, 3.82, 14.97], [3.57, 5.8, 15.21], [0.99, 5.34, 15.93], [5.01, 7.26, 16.1], [-1.52, 3.39, 16.27], [1.07, 2.93, 16.99], [-2.5, 4.91, 17.23], [4.02, 6.19, 17.71], [-1.07, 1.24, 17.8], [0.0, 2.55, 18.36], [-1.05, 3.86, 18.94], [1.54, 4.76, 19.02], [5.05, 5.99, 19.5], [3.56, 7.86, 19.71], [-1.45, 1.66, 20.45], [-2.54, 3.53, 20.67], [-1.44, 5.53, 20.93], [1.12, 5.15, 21.41], [-0.08, 1.38, 22.1], [4.05, 8.08, 22.2], [-1.01, 3.41, 22.14], [-0.22, 4.92, 22.53], [4.03, 5.72, 23.74], [-1.2, 1.4, 23.89], [3.71, 7.68, 24.39], [0.73, 4.53, 23.94], [0.17, 7.38, 44.53], [-1.31, 10.41, 43.99], [-0.08, 11.52, 44.44], [-0.67, 8.73, 44.1], [4.7, 5.07, 44.32], [1.79, 7.29, 44.05], [2.3, 4.31, 43.69], [1.39, 5.65, 43.45], [2.19, 2.79, 42.97], [-0.66, 8.62, 42.27], [3.91, 4.59, 42.93], [-3.78, 8.67, 42.26], [-1.35, 10.17, 42.14], [0.92, 5.74, 41.8], [0.95, 2.76, 41.78], [-1.44, 1.39, 41.8], [3.62, 5.84, 41.65], [-3.1, 7.38, 41.34], [6.82, 5.71, 41.28], [2.2, 5.69, 40.68], [1.27, 2.78, 40.12], [2.08, 7.12, 39.69], [2.13, 4.24, 39.72], [-2.86, 7.67, 39.61], [6.76, 5.76, 39.54], [-0.22, 8.67, 39.23], [-1.3, 7.34, 38.97], [-4.18, 7.33, 38.55], [-0.42, 10.23, 38.45], [2.45, 4.43, 38.04], [3.53, 5.77, 37.77], [3.01, 2.87, 37.46], [0.89, 4.78, 37.39], [-1.65, 1.33, 37.28], [-1.67, 10.02, 37.26], [4.99, 5.67, 36.84], [-1.57, 8.56, 36.3], [3.07, 2.77, 35.72], [0.68, 10.25, 35.71], [-0.07, 8.68, 35.45], [2.3, 4.24, 35.17], [4.68, 5.66, 35.15], [-2.84, 8.56, 35.15], [2.3, 7.14, 35.13], [7.45, 5.78, 34.84], [0.68, 7.35, 34.59], [3.07, 5.67, 34.57], [5.94, 5.66, 34.0], [-2.52, 8.56, 33.46], [-1.67, 1.32, 33.03], [-1.65, 10.03, 33.02], [0.89, 7.67, 32.9], [3.01, 5.76, 32.83], [3.54, 2.88, 32.52], [-5.06, 7.34, 32.26], [-0.42, 7.33, 31.84], [3.33, 4.44, 31.74], [-1.3, 10.23, 31.33], [7.29, 5.77, 31.06], [-0.79, 8.62, 30.71], [4.65, 4.72, 30.65], [2.12, 7.14, 30.57], [2.08, 4.22, 30.58], [1.26, 5.68, 30.14], [2.18, 2.77, 29.62], [-0.73, 8.57, 28.95], [4.4, 4.45, 28.93], [3.59, 2.91, 28.6], [-1.47, 10.04, 28.42], [-6.62, 5.7, 28.51], [0.9, 8.55, 28.44], [-1.55, 1.37, 28.52], [3.72, 5.78, 28.05], [-3.58, 7.4, 27.4], [6.79, 5.76, 28.01], [2.22, 5.75, 27.22], [1.31, 2.79, 26.92], [2.29, 7.21, 26.32], [1.86, 4.33, 26.32], [-2.91, 7.74, 25.83], [6.82, 5.87, 26.28], [-0.16, 8.49, 25.81], [-1.35, 7.31, 26.23], [-0.1, 10.28, 25.57], [0.17, 1.59, 44.53], [-1.31, 4.61, 43.99], [-0.08, 5.73, 44.44], [-0.67, 2.93, 44.1], [-2.81, 5.07, 44.32], [1.79, 1.49, 44.05], [-5.22, 4.31, 43.69], [-6.12, 5.65, 43.45], [2.19, 8.59, 42.97], [-0.66, 2.83, 42.27], [-3.6, 4.59, 42.93], [3.74, 8.67, 42.26], [-1.35, 4.37, 42.14], [-6.59, 5.74, 41.8], [0.95, 8.56, 41.78], [-1.44, 7.19, 41.8], [-3.89, 5.84, 41.65], [4.42, 7.38, 41.34], [-0.69, 5.71, 41.28], [-5.31, 5.69, 40.68], [1.27, 8.57, 40.12], [-5.44, 7.12, 39.69], [-5.38, 4.24, 39.72], [4.65, 7.67, 39.61], [-0.75, 5.76, 39.54], [-0.22, 2.88, 39.23], [-1.3, 1.54, 38.97], [3.33, 7.33, 38.55], [-0.42, 4.44, 38.45], [-5.06, 4.43, 38.04], [-3.98, 5.77, 37.77], [3.01, 8.66, 37.46], [0.89, 10.57, 37.39], [-1.65, 7.13, 37.28], [-1.67, 4.22, 37.26], [-2.52, 5.67, 36.84], [-1.57, 2.76, 36.3], [3.07, 8.57, 35.72], [0.68, 4.45, 35.71], [-0.07, 2.88, 35.45], [-5.21, 4.24, 35.17], [-2.84, 5.66, 35.15], [-2.84, 2.76, 35.15], [-5.21, 7.14, 35.13], [-0.07, 5.78, 34.84], [0.68, 1.56, 34.59], [-4.45, 5.67, 34.57], [-1.57, 5.66, 34.0], [-2.52, 2.77, 33.46], [-1.67, 7.11, 33.03], [-1.65, 4.23, 33.02], [0.89, 1.88, 32.9], [-4.51, 5.76, 32.83], [3.54, 8.67, 32.52], [2.45, 7.34, 32.26], [-0.42, 1.54, 31.84], [-4.18, 4.44, 31.74], [-1.3, 4.43, 31.33], [-0.22, 5.77, 31.06], [-0.76, 2.87, 30.79], [-2.87, 4.77, 30.65], [-5.37, 7.13, 30.58], [-5.43, 4.21, 30.56], [-6.26, 5.67, 30.16], [2.18, 8.56, 29.58], [-0.75, 2.77, 29.07], [-3.12, 4.48, 28.94], [3.63, 8.72, 28.64], [-1.47, 4.26, 28.5], [0.96, 5.72, 28.46], [0.87, 2.76, 28.55], [-1.48, 7.21, 28.05], [-3.89, 5.71, 27.97], [4.4, 7.39, 27.74], [-0.65, 5.63, 27.92], [-5.46, 5.65, 27.24], [1.35, 8.51, 26.77], [-5.25, 7.23, 26.5], [1.53, 10.16, 26.21], [4.85, 7.76, 26.12], [-0.64, 5.71, 26.17], [-0.05, 2.83, 25.88], [-1.13, 1.58, 25.52], [0.33, 4.47, 25.47]], "largest_force_eV_per_A": 0.025}, "notes_on_the_results": {"warnings": ["Alone, the slab of Si₃N₄ has states deep in its gap, as a face that isn't fully reconstructed does. Its bare levels, the dipole and the work may therefore be far from a real surface's, and so may the line-up where the crystals hardly bond.", "The joined cell has rearranged, moving an atom of Zr in Zr₃GeO₈ by 1.4 Å, and another search could end elsewhere.", "The crystals have begun to react or mix, and the values include that. These atoms have lost at least half of their shortest bonds to their own crystal, and are bonded to the other: 1 O of Zr₃GeO₈ (from Zr to Si)."]}, "run_times": ["structure search with the learned potential PET-MAD and D3 (312 atoms): 2,647 s on 16 vCPUs (AMD EPYC).", "r²SCAN+rVV10 potentials and edges of a bulk crystal in our DFT code, 2 runs (12 to 28 atoms): 8 to 9 s each on 16 vCPUs (AMD EPYC, Intel Xeon).", "HSE06 band edges of a bulk crystal in our DFT code, 2 runs (12 to 28 atoms): 12 to 13 s each on 16 vCPUs (AMD EPYC).", "r²SCAN+rVV10 relaxation of a slab in our DFT code, 7 runs (144 to 312 atoms): 93 to 888 s each on 16 vCPUs (AMD EPYC).", "r²SCAN+rVV10 single point of a slab in our DFT code, 7 runs (144 to 312 atoms): 40 to 254 s each on 16 vCPUs (AMD EPYC, Intel Xeon)."]}